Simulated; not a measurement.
{"series": "Pairs of Mg on a site of Hf with a defect on a site of O in polar Hf0.5Zr0.5O2 with its cations ordered, at the charge +2", "what_changes": "the partner", "about": "These values are gathered from the members' own records, and the series may have further members that aren't given here. A pair of members is compared in the methods that have both. The methods disagree on it if two put it in opposite orders, each by more than any stated margin, and it's otherwise too close to tell if one is within that margin. Signs are counted likewise. A percentage is null where the mean size is within the margin. Agreement between methods doesn't show that they're right.", "quantities": [{"quantity": "the relaxation volume with the Fermi level tied to the conduction band's edge, in Å³", "methods_and_checks": ["Plane-wave PAW DFT, from supercells' stresses, with each method on its own lattice. Against measurements, and as a share of their mean size, HSE06 missed the volumes of 12 dopants in Si, Ge, GaAs and diamond by 20% on average, the pressure shifts of 16 levels in Si, Ge, GaAs and InP by 19%, and the traceless dipoles of 6 defects in Si and diamond by 26%, with every clear sign right. Most of those levels' shifts are largely the band's own. No other host was checked, and so no oxide or nitride."], "members": [{"member": "C on a site of O", "HSE06": 8.1, "DD-r²SCAN": 8.4, "r²SCAN": 8.5}, {"member": "N on a site of O", "HSE06": 7.3, "DD-r²SCAN": 7.6, "r²SCAN": 7.8}], "agreement": {"margin": 0.7, "all methods": {"on_each_member's_sign": {"agree": 2, "disagree": 0}, "on_each_pair's_order": {"agree": 0, "disagree": 0, "too_close_to_tell": 1}}, "DD-r²SCAN against HSE06": {"on_each_member's_sign": {"agree": 2, "disagree": 0}, "on_each_pair's_order": {"agree": 1, "disagree": 0}, "mean_difference": 0.3, "mean_absolute_difference_as_percent_of_the_mean_size": 3.9, "mean_absolute_difference_in_changes_between_members_as_percent_of_their_mean_size": 0.0}, "r²SCAN against HSE06": {"on_each_member's_sign": {"agree": 2, "disagree": 0}, "on_each_pair's_order": {"agree": 0, "disagree": 0, "too_close_to_tell": 1}, "mean_difference": 0.45, "mean_absolute_difference_as_percent_of_the_mean_size": 5.8, "mean_absolute_difference_in_changes_between_members_as_percent_of_their_mean_size": 12.5}}}]}